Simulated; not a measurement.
{"formula": "Y3Rh9Sn3Ge2", "space_group": "P-62m", "property": "plasma frequency and Fermi velocity", "method": {"name": "r²SCAN", "program": "The DFT code and BoltzTraP2 26.3.1", "known_error": "In our tests on 28 metals, its plasma frequencies missed the measured ones by 13% in the median and were mostly too high, most of all in the magnets Fe and FeSn, at 1.7 and 2.6 times the measured."}, "notes": ["BoltzTraP2 interpolated the bands from 80 irreducible k-points. The sums over the Fermi surface are at 300 K, without spin–orbit coupling. The plasma frequency is Drude's, unscreened. All electrons are taken to have one mean free path λ, which isn't calculated. Correlations that make electrons heavier are left out."], "structure": {"cell": {"a": 9.744, "c": 3.557}, "sites": [["Y", "3f", 0.3972, 0, 0], ["Rh", "3g", 0.163, 0, 0.5], ["Rh", "6k", 0.181, 0.7033, 0.5], ["Sn", "3f", 0.7611, 0, 0], ["Ge", "2c", "1/3", "2/3", 0]], "relaxed_in": "r²SCAN", "starting_structure": "a guess, made by putting other elements into another crystal's structure, and relaxing or resizing it with learned potentials"}, "values": {"plasma_frequency_eV": 2.4, "rms_fermi_velocity_1e5_m_per_s": 4.21, "resistivity_times_mean_free_path_1e-16_ohm_m2": 38.8, "lowest_plasma_frequency_eV": 1.54, "highest_plasma_frequency_eV": 3.55, "resistivity_times_mean_free_path_along_best_axis_1e-16_ohm_m2": 18.4, "resistivity_times_mean_free_path_along_worst_axis_1e-16_ohm_m2": 87.1}, "ground_state": {"method": "r²SCAN", "program": "dft", "energy_above_hull_meV_per_atom": 0, "magnetic_order": "none"}, "notes_on_the_results": {"notes": ["The plasma frequency is 1.54 eV in the ab plane and 3.55 along c, with a root mean square of 2.40. On their own k-mesh, these sums have 0.21 states per eV and atom at the Fermi level.", "The resistivity times λ is 87.1 × 10⁻¹⁶ Ω m² in the ab plane and 18.4 along c, with a harmonic mean of 38.8."]}, "run_times": {"this_property": ["r²SCAN single point with band energies, 3 runs (17 atoms, 176 k-points): from 25 s (bands at 35 k-points) to 2.5 min (bands at 320 k-points) on 16 vCPUs (Intel Xeon), summing to 3.6 min.", "BoltzTraP2, band interpolation and Boltzmann transport, 2 runs (17 atoms): 3 s (9 bands, 35 irreducible k-points) and 3 s (11 bands, 80 irreducible k-points) on 4 vCPUs (AMD EPYC).", "Together these used 58 vCPU-minutes."]}}